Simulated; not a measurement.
{"material": "I4mm Pb₂ZrTiO₆(110) [perovskite (100)] on Fm-3m KF(100)", "family": "junctions of semiconductors and insulators", "design": {"substrate": "KF", "film": "Pb2ZrTiO6", "fit": 1}, "method": "One abrupt interface between two stoichiometric slabs in vacuum, at 0 K, with the film strained to the substrate. Indices are on the axes of each space group's standard setting. Each crystal was relaxed beforehand in r²SCAN+rVV10 in VASP. The learned potential PET-MAD ranked its faces and endings, and with D3 chose the arrangement, and but for magnetic metals and some other magnets set the film's thinning and inner displacements and each slab's far face, which DFT holds as they are. r²SCAN+rVV10 in our DFT code (PAW, 480 eV, dipole correction) relaxed up to 6 Å on each side of the interface, and the same atoms of each slab alone, for up to three pairs of endings. The values are those of the pair with the highest work of separation less the cost of its two cuts, which is the potential's less what the bare slabs gain in DFT. Band edges are those of the unstrained bulk crystals in HSE06, plus any spin–orbit shift, lined up by the atoms' potentials in each slab's middle, and followed to the interface along any field there. The spin–orbit shifts of Pb₂ZrTiO₆ are HSE06's own, on that build. They're how far the whole zone's edges move, against the mean potential, when the coupling is turned on.", "check_against_measurements": {"summary": "The valence offsets were compared with published measurements on 103 pairs, whatever face was measured, and the conduction offsets on 40, many of them derived from measured gaps. They were 0.91 and 0.93 eV off (root mean square). Half of the valence offsets were within 0.38 eV, but 19 missed by over 1 eV, and the worst by 3.9 eV. Sorted afterwards, those with a face that is said to be made neutral by a partly filled plane, or with a warning of a field, did no better than predicting no change, and those with a gap of over 6 eV were about 1.2 eV off. The work and the dipole are unchecked. About a fifth of the library was added after this comparison: most of its magnets, ordered alloys and semimetals, every crystal of over 24 atoms, and those with Pr, Nd or a noble gas.", "properties": {"valence offset": {"bar": "missed, with a mean error in a change of 0.92 eV, against a bar of 0.35 and 1.76 for predicting no change", "least_change_taken_as_resolved": "0.95 eV"}, "conduction offset": {"bar": "missed, with a mean error in a change of 0.70 eV, against a bar of 0.35 and 1.42 for predicting no change", "least_change_taken_as_resolved": "0.95 eV"}}}, "known_limit": "Our DFT code often warns that a k-mesh, which is shifted off Γ, lacks the crystal's symmetry. For 107 bulk crystals with that warning, the HSE06 gaps were within 0.1 eV of VASP's. Its effect on the slabs is untested.", "warnings": ["Pb₂ZrTiO₆ is a small ordered cell, which stands for a crystal whose mixed atoms are usually disordered. Its gap and band edges may differ from a random one's by a few tenths of an eV.", "Nothing tests how far the two crystals would react in time, or whether this interface could be grown. Other faces, endings or oxygen contents can give very different values."], "caution": "Some of these results are doubtful; see the notes after them.", "substrate": {"formula": "KF", "space_group": "Fm-3m", "lattice_lengths_A": [5.277, 5.277, 5.277], "face": "(100)", "cells_in_the_ending": 1, "outer_planes_before_relaxing": "KF, KF at 2.6 Å", "on_the_relaxed_bare_face": "each element's outermost atom lies at a depth of 0.0 Å for K and 0.0 Å for F", "hse06_gap_eV": 8.4, "r2scan_rvv10_gap_without_spin_orbit_coupling_eV": 6.93, "spin_orbit_coupling_included": false, "bare_ionisation_energy_eV": 7.67, "bare_electron_affinity_eV": -0.73}, "film": {"formula": "Pb2ZrTiO6", "space_group": "I4mm", "lattice_lengths_A": [5.683, 5.683, 8.287], "face": "(110)", "cells_in_the_ending": 1, "outer_planes_before_relaxing": "ZrTiO₄, Pb₂O₂ at 2.0 Å", "on_the_relaxed_bare_face": "each element's outermost atom lies at a depth of 0.0 Å for O, 0.3 Å for Zr, 0.3 Å for Ti and 1.5 Å for Pb", "note": "The lattice lengths are the unstrained crystal's, and the bare levels the strained film's.", "hse06_gap_eV": 3.11, "r2scan_rvv10_gap_without_spin_orbit_coupling_eV": 2.58, "spin_orbit_coupling_included": true, "bare_ionisation_energy_eV": 6.12, "bare_electron_affinity_eV": 3.01}, "fit": "2 cells of Pb₂ZrTiO₆(110) on 5 of KF(100), with [001] along [01-3], in 69.6 Å² and 170 atoms; the film is strained by +3.8% and +0.7% in the plane and −1.3% along its normal", "values": {"valence_offset_eV": 4.74, "conduction_offset_eV": -0.55, "work_of_separation_J_per_m2": 0.78, "shortest_distance_across_A": 2.11, "interface_dipole_eV": 3.19, "alignment": "straddling (type I), with the lower conduction edge in Pb₂ZrTiO₆ and the higher valence edge in Pb₂ZrTiO₆"}, "standard_errors": {}, "definitions": {"valence_offset_eV": "The film's valence edge less the substrate's.", "conduction_offset_eV": "The film's conduction edge less the substrate's.", "work_of_separation_J_per_m2": "The energy to part the interface into two relaxed slabs, with the film still strained.", "shortest_distance_across_A": "The shortest distance between an atom of the substrate and one of the film.", "interface_dipole_eV": "How far joining raises the film's levels against the substrate's, from where a common vacuum level puts them."}, "search": ["the learned potential PET-MAD, with D3's dispersion, relaxed 32 placings of 2 pairs of endings, and has a work of separation of 0.91 J/m² for this one", "KF ends, before relaxing and in one cell of its face, in KF, KF at 2.6 Å", "Pb₂ZrTiO₆ ends, before relaxing and in one cell of its face, in ZrTiO₄, Pb₂O₂ at 2.0 Å", "Pb₂ZrTiO₆'s indices are on its ordered cell's axes, and its (110) is the (100) face of its parent perovskite"], "other_endings": ["in the same DFT with Pb₂ZrTiO₆ ending in Pb₂O₂, ZrTiO₄ at 2.1 Å, which ranks 0.49 J/m² behind: valence offset +2.98 eV, conduction offset −2.31 eV, dipole +0.94 eV and work of separation 0.31 J/m², with a bare ionisation energy of 5.64 eV for Pb₂ZrTiO₆ and Pb–F nearest across (its joined cell's furthest atom, of Pb, moved 0.53 Å; less sure, for a slab that may have changed form)"], "bonding": "shortest distance across 2.11 Å (Ti–F, the film's atom first); contacts within 1.17 times their covalent radii and 0.7 Å of both atoms' shortest: Ti–F 2.9 per nm² at 2.11–2.16 Å, Zr–F 2.9 per nm² at 2.19–2.25 Å, O–K 11.5 per nm² at 2.55–2.80 Å", "structure": {"cell_A": [[3.731, 7.462, 0.0], [-7.462, 3.731, 0.0], [0.0, 0.0, 50.4]], "symbols": "K F K F K F K F K F K F K F K F K F K F K F K F K F K F K F K F K F K F K F K F K F K F K F K F K F K F K F K F K F K F K F K F K F K F K F O Pb Pb O Zr Ti O O O O O Pb Pb O Zr Ti O O O O O Pb Pb O Zr Ti O O O O O Pb Pb O Zr Ti O O O O O Pb Pb O Zr Ti O O O O O Pb Pb O Zr Ti O O O O O Pb Pb O Zr Ti O O O O O Pb Pb O Zr Ti O O O O O Pb Pb O Zr Ti O O O O O Pb Pb O Zr Ti O O O O", "substrate_atoms": 70, "positions_from_the_learned_potential_A": [[-3.73, 3.73, 7.0], [-1.87, 5.6, 7.02], [-1.86, 5.6, 9.65], [-3.73, 3.74, 9.63], [-3.73, 3.73, 12.29], [-1.87, 5.6, 12.29], [-1.87, 5.6, 14.93], [-3.73, 3.73, 14.93], [-3.73, 3.73, 17.57], [-1.87, 5.6, 17.57], [-1.86, 5.49, 20.15], [-3.74, 3.74, 20.25], [-3.84, 3.82, 23.78], [-1.44, 4.77, 23.62], [-3.73, 7.46, 7.0], [-1.87, 9.33, 7.02], [-1.86, 9.34, 9.65], [-3.73, 7.47, 9.63], [-3.73, 7.46, 12.29], [-1.87, 9.33, 12.29], [-1.87, 9.33, 14.93], [-3.73, 7.46, 14.93], [-3.73, 7.46, 17.57], [-1.87, 9.33, 17.57], [-1.85, 9.42, 20.13], [-3.57, 7.47, 20.29], [-3.28, 8.08, 22.93], [-2.51, 10.35, 23.64], [-3.73, 11.19, 7.0], [-5.6, 5.6, 7.02], [-5.59, 5.6, 9.65], [-7.46, 3.74, 9.63], [0.0, 0.0, 12.29], [-5.6, 5.6, 12.29], [-5.6, 5.6, 14.93], [0.0, 0.0, 14.93], [0.0, 0.0, 17.57], [-5.6, 5.6, 17.57], [-5.5, 5.63, 20.23], [-0.02, 0.07, 20.3], [2.9, 7.52, 22.78], [-4.78, 6.21, 23.53], [0.0, 3.73, 7.0], [1.87, 5.6, 7.02], [1.87, 5.6, 9.65], [0.0, 3.74, 9.63], [-0.0, 3.73, 12.29], [1.87, 5.6, 12.29], [1.87, 5.6, 14.93], [-0.0, 3.73, 14.93], [-0.0, 3.73, 17.57], [1.87, 5.6, 17.57], [1.87, 5.5, 20.07], [-0.04, 3.6, 20.3], [0.34, 3.22, 23.0], [1.83, 5.29, 22.5], [0.0, 7.46, 7.0], [-1.87, 1.86, 7.02], [-1.86, 1.87, 9.65], [0.0, 7.47, 9.63], [-0.0, 7.46, 12.29], [-1.87, 1.87, 12.29], [-1.87, 1.87, 14.93], [-0.0, 7.46, 14.93], [-0.0, 7.46, 17.57], [-1.87, 1.87, 17.57], [-1.97, 1.86, 20.16], [-0.06, 7.42, 20.31], [-0.2, 6.7, 22.83], [0.88, 8.84, 23.42], [0.54, 8.11, 43.4], [-4.29, 4.13, 43.32], [-0.06, 2.52, 43.29], [-0.68, 4.74, 43.29], [0.89, 8.63, 41.46], [-1.12, 4.9, 41.46], [-1.94, 2.95, 41.56], [0.15, 6.36, 41.32], [-2.76, 5.74, 41.48], [0.75, 3.49, 41.37], [-0.96, 4.55, 39.51], [-0.13, 2.34, 39.47], [-3.96, 4.18, 39.33], [0.88, 8.32, 39.37], [-1.05, 4.88, 37.47], [0.77, 8.67, 37.47], [0.04, 6.55, 37.47], [-1.94, 2.75, 37.46], [0.89, 3.7, 37.47], [-2.96, 5.54, 37.46], [0.87, 8.31, 35.55], [-3.91, 4.2, 35.58], [-0.18, 2.34, 35.39], [-0.99, 4.58, 35.41], [0.81, 8.61, 33.5], [-1.1, 4.94, 33.5], [-1.82, 2.82, 33.5], [-0.07, 6.48, 33.5], [-2.84, 5.57, 33.5], [0.78, 3.68, 33.5], [-1.0, 4.58, 31.59], [-0.18, 2.34, 31.61], [-3.91, 4.2, 31.42], [0.88, 8.31, 31.45], [-1.08, 4.88, 29.55], [0.78, 8.68, 29.54], [0.06, 6.54, 29.56], [-1.97, 2.77, 29.54], [0.89, 3.72, 29.6], [-2.96, 5.57, 29.56], [0.95, 8.29, 27.62], [-3.96, 4.19, 27.58], [-0.21, 2.33, 27.3], [-0.9, 4.68, 27.5], [0.84, 8.63, 25.63], [-1.13, 4.97, 25.67], [-1.92, 2.9, 25.69], [-0.2, 6.55, 25.49], [-2.86, 5.61, 25.76], [0.75, 3.75, 25.54], [-5.05, 6.25, 43.4], [1.31, 6.0, 43.32], [-1.93, 8.12, 43.29], [-2.55, 10.34, 43.29], [-4.71, 6.76, 41.46], [-2.98, 10.5, 41.46], [-3.8, 8.54, 41.56], [-5.44, 4.49, 41.32], [2.84, 7.6, 41.48], [-1.11, 9.09, 41.37], [-2.83, 10.15, 39.51], [-1.99, 7.94, 39.47], [1.63, 6.05, 39.33], [-4.72, 6.45, 39.37], [-2.92, 10.47, 37.47], [-4.83, 6.8, 37.47], [-5.55, 4.68, 37.47], [-3.8, 8.34, 37.46], [-0.98, 9.3, 37.47], [2.64, 7.41, 37.46], [-4.73, 6.44, 35.55], [1.68, 6.07, 35.58], [-2.05, 7.93, 35.39], [-2.85, 10.18, 35.41], [-4.78, 6.74, 33.5], [-2.96, 10.53, 33.5], [-3.69, 8.41, 33.5], [-5.67, 4.61, 33.5], [2.75, 7.44, 33.5], [-1.09, 9.27, 33.5], [-2.86, 10.18, 31.59], [-2.05, 7.94, 31.61], [1.68, 6.07, 31.42], [-4.72, 6.45, 31.45], [-2.91, 10.46, 29.53], [-4.83, 6.82, 29.55], [-5.57, 4.68, 29.55], [-3.86, 8.38, 29.59], [-0.95, 9.31, 29.56], [2.65, 7.39, 29.57], [-4.77, 6.52, 27.63], [1.67, 6.03, 27.74], [-2.08, 7.86, 27.18], [-2.96, 10.19, 27.48], [-4.85, 6.76, 25.63], [-2.94, 10.56, 25.65], [-3.72, 8.41, 25.52], [-5.69, 4.65, 25.74], [2.84, 7.52, 25.44], [-1.01, 9.38, 25.7]], "relaxed_positions_A": [[-3.73, 3.73, 7.0], [-1.87, 5.6, 7.02], [-1.86, 5.6, 9.65], [-3.73, 3.74, 9.63], [-3.73, 3.73, 12.29], [-1.87, 5.6, 12.29], [-1.87, 5.6, 14.93], [-3.73, 3.73, 14.93], [-3.73, 3.73, 17.57], [-1.87, 5.6, 17.57], [-1.86, 5.47, 20.24], [-3.75, 3.74, 20.17], [-3.84, 3.84, 23.82], [-1.46, 4.81, 23.52], [-3.73, 7.46, 7.0], [-1.87, 9.33, 7.02], [-1.86, 9.34, 9.65], [-3.73, 7.47, 9.63], [-3.73, 7.46, 12.29], [-1.87, 9.33, 12.29], [-1.87, 9.33, 14.93], [-3.73, 7.46, 14.93], [-3.73, 7.46, 17.57], [-1.87, 9.33, 17.57], [-1.85, 9.42, 20.22], [-3.56, 7.46, 20.22], [-3.21, 8.02, 22.99], [-2.5, 10.34, 23.57], [-3.73, 11.19, 7.0], [-5.6, 5.6, 7.02], [-5.59, 5.6, 9.65], [-7.46, 3.74, 9.63], [0.0, 0.0, 12.29], [-5.6, 5.6, 12.29], [-5.6, 5.6, 14.93], [0.0, 0.0, 14.93], [0.0, 0.0, 17.57], [-5.6, 5.6, 17.57], [-5.49, 5.65, 20.38], [-0.03, 0.06, 20.25], [2.89, 7.44, 22.78], [-4.81, 6.22, 23.49], [0.0, 3.73, 7.0], [1.87, 5.6, 7.02], [1.87, 5.6, 9.65], [0.0, 3.74, 9.63], [0.0, 3.73, 12.29], [1.87, 5.6, 12.29], [1.87, 5.6, 14.93], [0.0, 3.73, 14.93], [0.0, 3.73, 17.57], [1.87, 5.6, 17.57], [1.87, 5.48, 20.08], [-0.04, 3.59, 20.22], [0.24, 3.12, 23.11], [1.85, 5.19, 22.47], [0.0, 7.46, 7.0], [-1.87, 1.86, 7.02], [-1.86, 1.87, 9.65], [0.0, 7.47, 9.63], [0.0, 7.46, 12.29], [-1.87, 1.87, 12.29], [-1.87, 1.87, 14.93], [0.0, 7.46, 14.93], [0.0, 7.46, 17.57], [-1.87, 1.87, 17.57], [-1.98, 1.86, 20.24], [-0.06, 7.41, 20.25], [-0.12, 6.67, 22.85], [0.92, 8.86, 23.35], [0.54, 8.15, 43.38], [-4.29, 4.16, 43.3], [-0.07, 2.55, 43.27], [-0.69, 4.77, 43.27], [0.88, 8.66, 41.44], [-1.12, 4.94, 41.44], [-1.94, 2.98, 41.53], [0.15, 6.39, 41.3], [-2.76, 5.77, 41.46], [0.74, 3.52, 41.35], [-0.97, 4.58, 39.48], [-0.13, 2.37, 39.45], [-3.97, 4.21, 39.31], [0.87, 8.35, 39.35], [-1.06, 4.91, 37.44], [0.76, 8.7, 37.44], [0.04, 6.58, 37.44], [-1.95, 2.78, 37.44], [0.88, 3.74, 37.45], [-2.96, 5.57, 37.44], [0.86, 8.34, 35.53], [-3.92, 4.24, 35.55], [-0.19, 2.37, 35.37], [-0.99, 4.61, 35.39], [0.81, 8.64, 33.48], [-1.1, 4.97, 33.48], [-1.83, 2.85, 33.48], [-0.08, 6.51, 33.47], [-2.85, 5.6, 33.48], [0.77, 3.71, 33.48], [-1.0, 4.61, 31.57], [-0.19, 2.37, 31.59], [-3.92, 4.24, 31.4], [0.87, 8.34, 31.42], [-1.08, 4.92, 29.53], [0.78, 8.7, 29.52], [0.05, 6.58, 29.51], [-1.97, 2.8, 29.5], [0.88, 3.76, 29.55], [-2.97, 5.6, 29.51], [0.96, 8.33, 27.58], [-3.96, 4.22, 27.62], [-0.2, 2.36, 27.33], [-0.93, 4.7, 27.47], [0.86, 8.65, 25.6], [-1.14, 4.98, 25.65], [-1.89, 2.93, 25.62], [-0.19, 6.57, 25.46], [-2.86, 5.64, 25.71], [0.75, 3.78, 25.52], [-5.06, 6.28, 43.38], [1.3, 6.03, 43.3], [-1.94, 8.15, 43.27], [-2.56, 10.37, 43.27], [-4.72, 6.79, 41.44], [-2.99, 10.53, 41.44], [-3.81, 8.58, 41.53], [-5.45, 4.53, 41.3], [2.83, 7.64, 41.46], [-1.12, 9.12, 41.35], [-2.84, 10.18, 39.48], [-2.0, 7.97, 39.45], [1.63, 6.08, 39.31], [-4.73, 6.48, 39.35], [-2.92, 10.51, 37.44], [-4.83, 6.84, 37.44], [-5.56, 4.72, 37.44], [-3.81, 8.38, 37.44], [-0.99, 9.33, 37.45], [2.63, 7.44, 37.44], [-4.74, 6.48, 35.53], [1.67, 6.1, 35.55], [-2.05, 7.97, 35.37], [-2.86, 10.21, 35.39], [-4.79, 6.78, 33.48], [-2.97, 10.57, 33.48], [-3.7, 8.45, 33.48], [-5.68, 4.65, 33.47], [2.75, 7.47, 33.48], [-1.1, 9.3, 33.48], [-2.87, 10.21, 31.57], [-2.06, 7.97, 31.59], [1.68, 6.1, 31.4], [-4.73, 6.48, 31.42], [-2.92, 10.48, 29.52], [-4.83, 6.85, 29.53], [-5.58, 4.71, 29.5], [-3.87, 8.41, 29.55], [-0.95, 9.35, 29.51], [2.64, 7.43, 29.53], [-4.78, 6.54, 27.6], [1.67, 6.05, 27.7], [-2.06, 7.89, 27.17], [-2.95, 10.22, 27.44], [-4.86, 6.78, 25.61], [-2.93, 10.56, 25.62], [-3.72, 8.43, 25.49], [-5.7, 4.66, 25.69], [2.83, 7.53, 25.39], [-1.01, 9.39, 25.64]], "largest_force_eV_per_A": 0.075}, "notes_on_the_results": {"warnings": ["In the slab of Pb₂ZrTiO₆, the elements' potentials have shifted from the bulk's by amounts that differ by 0.31 eV, and their mean places its edges.", "The joined cell has rearranged, moving an atom of F in KF by 1.4 Å, and another search could end elsewhere.", "In the joined cell, through much of the slab of Pb₂ZrTiO₆, some distances between neighbours have changed by about 0.4 Å beyond any strain, so it may no longer have the structure that is named.", "The comparison with measurements had no search of the whole zone, and took every spin–orbit shift from r²SCAN, so it doesn't test how the edges of Pb₂ZrTiO₆ are found here."]}, "run_times": ["structure search with the learned potential PET-MAD and D3 (170 atoms): 535 s on 16 vCPUs (AMD EPYC).", "r²SCAN+rVV10 potentials and edges of a bulk crystal in our DFT code, 2 runs (2 to 10 atoms): 5 to 7 s each on 16 vCPUs (AMD EPYC).", "HSE06 band edges of a bulk crystal in our DFT code, 2 runs (2 to 10 atoms): 5 to 39 s each on 16 vCPUs (AMD EPYC, Intel Xeon).", "r²SCAN+rVV10 relaxation of a slab in our DFT code, 5 runs (70 to 170 atoms): 51 to 609 s each on 16 vCPUs (Intel Xeon).", "r²SCAN+rVV10 single point of a slab in our DFT code, 5 runs (70 to 170 atoms): 97 to 662 s each on 16 vCPUs (Intel Xeon).", "HSE06 band edges of KF, at listed points and over the zone, in our DFT code (2 atoms): 8 s on 16 vCPUs (Intel Xeon).", "HSE06 band edges of Pb₂ZrTiO₆, at listed points and over the zone, in our DFT code (10 atoms): 21 s on 16 vCPUs (AMD EPYC).", "HSE06 band edges of Pb₂ZrTiO₆ over the zone, without and with spin–orbit coupling, each started from r²SCAN, in our DFT code (10 atoms): 351 s on 16 vCPUs (Intel Xeon)."]}